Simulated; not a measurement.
{"formula": "Mn3Ni12Ag", "space_group": "P4/mmm", "property": "Bader charges", "method": {"name": "r²SCAN, with Bader's analysis of the density", "program": "our DFT code", "known_error": "In our tests on over 100 crystals, our DFT code's and VASP's mean charges of an element differed by 0.01 e in the median, and by about 0.3 e at most, in perchlorates, where our DFT code's match a calculation with all the electrons."}, "notes": ["Sites are numbered by element in the order of the structure's list, and are given only where an element's atoms differ by 0.05 e or more.", "A Bader charge is not an oxidation state: in a salt it's usually smaller, and in an alloy it also counts how the atoms share the space.", "Our own script averages the atoms' charges, and gives any maximum of the density on a bond between two like atoms of a non-metal or metalloid to those atoms.", "Electrons between the atoms, as in an electride, count as an atom's unless the density has a maximum there.", "The remaining notes are on the crystal's structure and ground state.", "r²SCAN can give a metal moments that are too large, or that the real one lacks, and can choose the wrong order."], "structure": {"cell": {"a": 3.571, "c": 14.316}, "sites": [["Mn", "1a", 0, 0, 0], ["Mn", "2g", 0, 0, 0.2455], ["Ni", "1c", 0.5, 0.5, 0], ["Ni", "1d", 0.5, 0.5, 0.5], ["Ni", "2h", 0.5, 0.5, 0.2464], ["Ni", "4i", 0, 0.5, 0.1229], ["Ni", "4i", 0, 0.5, 0.3684], ["Ag", "1b", 0, 0, 0.5]], "relaxed_in": "r²SCAN", "starting_structure": "a guess, made by putting other elements into a known structure and scaling its cell"}, "values": {"mean_charges_e": {"Mn": 0.68, "Ni": -0.16, "Ag": -0.18}, "charges_of_unlike_sites_e": {"Ni1": -0.22, "Ni2": 0.04, "Ni3": -0.2, "Ni4": -0.23, "Ni5": -0.09}, "mean_basin_volumes_Å3": {"Mn": 10.1, "Ni": 11.5, "Ag": 14.3}}, "ground_state": {"method": "r²SCAN", "program": "our DFT code", "energy_above_hull_meV_per_atom": 72, "magnetic_order": "ferromagnetic"}, "run_times": {"this_property": ["Our DFT code, r²SCAN single point with Bader charges (16 atoms, 1,352 k-points, spin-polarised): 2.5 min on 16 vCPUs (Intel Xeon)."]}}